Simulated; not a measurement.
{"formula": "Rb2NaCeAt6", "space_group": "Fm-3m", "property": "magnetic ground state among collinear orders", "method": {"name": "r²SCAN+rVV10", "program": "dft", "known_error": "On compounds of Ce, Yb and the actinides in our tests, it told rightly whether a magnet has a net moment or is an antiferromagnet in 29 of 41, and gave moments to 30 of 43 that have no magnetic order."}, "notes": ["The moments are spins alone, and a site's is that within a sphere whose radius is about 0.4 of its atom's shortest bond.", "Nearly all the compounds of At from which the hull is built are copies of like elements' compounds, so a missing competing phase is likelier than usual.", "r²SCAN leaves the 4f electron of trivalent Ce at the Fermi level, which can make an insulator a metal. A partly filled 4f shell has several states in r²SCAN, and a calculation can end in one that is up to 0.1 eV per atom above the lowest. Spin–orbit coupling, left out unless a result names it, is strong in At. In our r²SCAN tests it raised four astatides' formation energies by 0.2 eV per At atom, lowered KAtF₄'s by as much, and narrowed the astatides' gaps by up to 0.9 eV.", "The moment on Ce is the spin alone, without the orbital moment, which opposes the spin and is usually larger."], "caution": "Some of these results are doubtful; see the notes after them.", "values": {"magnetic_order": "ferromagnetic", "kind_of_order_is_decided_in_this_method": false, "net_moment_μB_per_formula_unit": 1.0, "magnetisation_T": 0.023, "site_moments_μB": {"Ce": 1.04}, "list_of_orders": [{"order": "spins opposed in 2/3 of the Ce–Ce pairs at 8.90 Å", "energy_meV_per_magnetic_atom": -0.3}, {"order": "spins opposed in half of the Ce–Ce pairs at 8.90 Å", "energy_meV_per_magnetic_atom": -0.2}, {"order": "parallel spins", "energy_meV_per_magnetic_atom": 0}, {"order": "no moments", "energy_meV_per_magnetic_atom": 731}]}, "structure": {"cell": {"a": 12.589}, "sites": [["Rb", "8c", 0.25, 0.25, 0.25], ["Na", "4a", 0, 0, 0], ["Ce", "4b", 0.5, 0.5, 0.5], ["At", "24e", 0.2477, 0, 0]], "relaxed_in": "r²SCAN+rVV10", "starting_structure": "a guess, made by putting other elements into another crystal's structure, with its cell estimated from like compounds, by learned potentials and a fit to DFT's volumes"}, "ground_state": {"method": "r²SCAN+rVV10", "program": "dft", "energy_above_hull_meV_per_atom": 87}, "notes_on_the_results": {"notes": ["By their coarse meshes of k-points, the list's energies can be several meV off.", "The magnetic order is undecided, since the lowest states are too close to rank with confidence. One of them has opposed spins and no net moment, and the values are for another. The spins lie 8.9 Å or more apart and hardly couple, so they would be paramagnetic at all but the lowest temperatures.", "No state is clearly lower than this one, of those found from four collinear starts. The list's distances and energies, per Ce, are from rougher runs with fewer k-points, on the structure relaxed from parallel spins. With the full k-points, and relaxed only where that promised a gain, the best other state lies 0.2 meV per Ce lower. That is so slight that parallel spins are shown by convention. In the list, the state at +731 is a metal.", "Its bands and formation energy have no values with spin–orbit coupling, since the further runs for that didn't find the crystal's magnetic state again.", "The sizes of their spin moments in μB with the coupling, and in brackets without it, are: Ce 1.02 (1.04), net 1.01 (1.00) per formula unit.", "Beside the open 4f shell of trivalent Ce, the gap in r²SCAN+rVV10 usually opens at the 4f levels, and one of this size was typically a third of HSE06's in our tests."]}}